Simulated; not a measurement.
{"formula": "V5Ru6Zn", "space_group": "Cmmm", "property": "plasma frequency and Fermi velocity", "method": {"name": "r²SCAN", "program": "The DFT code and BoltzTraP2 26.3.1", "known_error": "In our tests on 28 metals, its plasma frequencies missed the measured ones by 13% in the median and were mostly too high, most of all in the magnets Fe and FeSn, at 1.7 and 2.6 times the measured."}, "notes": ["BoltzTraP2 interpolated the bands from 1530 irreducible k-points. The sums over the Fermi surface are at 300 K, without spin–orbit coupling. The plasma frequency is Drude's, unscreened. All electrons are taken to have one mean free path λ, which isn't calculated. Correlations that make electrons heavier are left out.", "These are the figures of the magnetic order that is given, and can change much with that order.", "The remaining notes are on the crystal's structure and ground state.", "r²SCAN can give a metal moments that are too large, or that the real one lacks, and can choose the wrong order."], "structure": {"cell": {"a": 4.21, "b": 12.673, "c": 5.989}, "sites": [["V", "2a", 0, 0, 0], ["V", "4i", 0, 0.3303, 0], ["V", "4j", 0, 0.3386, 0.5], ["Ru", "4l", 0, 0.5, 0.2466], ["Ru", "8n", 0, 0.1683, 0.2524], ["Zn", "2d", 0, 0, 0.5]], "relaxed_in": "r²SCAN", "starting_structure": "a guess, made by putting other elements into another crystal's structure, and relaxing or resizing it with learned potentials"}, "values": {"plasma_frequency_eV": 3.37, "rms_fermi_velocity_1e5_m_per_s": 2.88, "resistivity_times_mean_free_path_1e-16_ohm_m2": 14.0, "lowest_plasma_frequency_eV": 2.92, "highest_plasma_frequency_eV": 3.74, "resistivity_times_mean_free_path_along_best_axis_1e-16_ohm_m2": 11.2, "resistivity_times_mean_free_path_along_worst_axis_1e-16_ohm_m2": 18.7, "spin_polarisation_of_current_percent": 15}, "ground_state": {"method": "r²SCAN", "program": "dft", "energy_above_hull_meV_per_atom": 14, "magnetic_order": "ferromagnetic"}, "notes_on_the_results": {"notes": ["The plasma frequency is 3.74 eV along a, 3.39 along c and 2.92 along b, with a root mean square of 3.37.", "The resistivity times λ is 11.2 × 10⁻¹⁶ Ω m² along a, 13.9 along c and 18.7 along b, with a harmonic mean of 14.0.", "The mean plasma frequency is 2.56 eV for the majority spin and 2.19 eV for the minority spin, which add in squares. In these sums the two spins have 0.55 and 0.15 states per eV and atom, with root-mean-square velocities of 2.46 and 4.10 × 10⁵ m/s. With one relaxation time, the current's spin polarisation is 15%, in favour of the majority spin."]}, "run_times": {"this_property": ["r²SCAN single point with band energies, 11 runs (12 atoms, 576 k-points, spin-polarised): from 27 s (bands at 99 k-points) to 52 s (bands at 320 k-points) on 16 vCPUs (AMD EPYC), summing to 7.6 min.", "BoltzTraP2, band interpolation and Boltzmann transport, 4 runs (12 atoms): from 6 s (19 bands, 99 irreducible k-points) to 19 s (20 bands, 1,530 irreducible k-points) on 4 vCPUs (AMD EPYC), summing to 39 s.", "Together these used 2.1 vCPU-hours."]}}